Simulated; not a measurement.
{"material": "Fm-3m ZrO₂(111) on P-3m1 HfS₂(0001)", "family": "junctions of semiconductors and insulators", "design": {"substrate": "HfS2", "film": "ZrO2 Fm-3m", "fit": 1}, "method": "One abrupt interface between two stoichiometric slabs in vacuum, at 0 K, with the film strained to the substrate. Indices are on the axes of each space group's standard setting. Each crystal was relaxed beforehand in r²SCAN+rVV10 in VASP. The learned potential PET-MAD ranked its faces and endings, and with D3 chose the arrangement, and but for magnetic metals and some other magnets set the film's thinning and inner displacements and each slab's far face, which DFT holds as they are. r²SCAN+rVV10 in our DFT code (PAW, 480 eV, dipole correction) relaxed up to 6 Å on each side of the interface, and the same atoms of each slab alone, for up to three pairs of endings. The values are those of the pair with the highest work of separation less the cost of its two cuts, which is the potential's less what the bare slabs gain in DFT. Band edges are those of the unstrained bulk crystals in HSE06, plus any spin–orbit shift from r²SCAN in VASP, lined up by the atoms' potentials in each slab's middle, and followed to the interface along any field there.", "check_against_measurements": {"summary": "The valence offsets were compared with published measurements on 103 pairs, whatever face was measured, and the conduction offsets on 40, many of them derived from measured gaps. They were 0.91 and 0.93 eV off (root mean square). Half of the valence offsets were within 0.38 eV, but 19 missed by over 1 eV, and the worst by 3.9 eV. Sorted afterwards, those with a face that is said to be made neutral by a partly filled plane, or with a warning of a field, did no better than predicting no change, and those with a gap of over 6 eV were about 1.2 eV off. The work and the dipole are unchecked. About a fifth of the library was added after this comparison: most of its magnets, ordered alloys and semimetals, every crystal of over 24 atoms, and those with Pr, Nd or a noble gas.", "properties": {"valence offset": {"bar": "missed, with a mean error in a change of 0.92 eV, against a bar of 0.35 and 1.76 for predicting no change", "least_change_taken_as_resolved": "0.95 eV"}, "conduction offset": {"bar": "missed, with a mean error in a change of 0.70 eV, against a bar of 0.35 and 1.42 for predicting no change", "least_change_taken_as_resolved": "0.95 eV"}}}, "known_limit": "Our DFT code often warns that a k-mesh, which is shifted off Γ, lacks the crystal's symmetry. For 107 bulk crystals with that warning, the HSE06 gaps were within 0.1 eV of VASP's. Its effect on the slabs is untested.", "warnings": ["Nothing tests how far the two crystals would react in time, or whether this interface could be grown. Other faces, endings or oxygen contents can give very different values."], "substrate": {"formula": "HfS2", "space_group": "P-3m1", "lattice_lengths_A": [3.63, 3.63, 5.885], "face": "(0001)", "cells_in_the_ending": 1, "outer_planes_before_relaxing": "S, Hf at 1.4 Å, S at 2.9 Å", "on_the_relaxed_bare_face": "each element's outermost atom lies at a depth of 0.0 Å for S and 1.4 Å for Hf", "hse06_gap_eV": 1.85, "r2scan_rvv10_gap_without_spin_orbit_coupling_eV": 1.33, "spin_orbit_coupling_included": true, "bare_ionisation_energy_eV": 6.81, "bare_electron_affinity_eV": 4.96}, "film": {"formula": "ZrO2", "space_group": "Fm-3m", "lattice_lengths_A": [5.081, 5.081, 5.081], "face": "(111)", "cells_in_the_ending": 1, "outer_planes_before_relaxing": "O, Zr at 0.7 Å, O at 1.5 Å, O at 2.9 Å", "on_the_relaxed_bare_face": "each element's outermost atom lies at a depth of 0.0 Å for O and 0.8 Å for Zr", "note": "The lattice lengths are the unstrained crystal's, and the bare levels the strained film's.", "hse06_gap_eV": 5.0, "r2scan_rvv10_gap_without_spin_orbit_coupling_eV": 3.89, "spin_orbit_coupling_included": true, "bare_ionisation_energy_eV": 7.82, "bare_electron_affinity_eV": 2.83}, "fit": "1 cell of ZrO₂(111) on 1 of HfS₂(0001), with [1-10] along [11-20], in 11.4 Å² and 33 atoms; the film is strained by +1.0% and +1.0% in the plane and −0.9% along its normal", "values": {"valence_offset_eV": -0.42, "conduction_offset_eV": 2.73, "work_of_separation_J_per_m2": 0.43, "shortest_distance_across_A": 3.28, "interface_dipole_eV": 0.59, "alignment": "straddling (type I), with the lower conduction edge in HfS₂ and the higher valence edge in HfS₂"}, "standard_errors": {}, "definitions": {"valence_offset_eV": "The film's valence edge less the substrate's.", "conduction_offset_eV": "The film's conduction edge less the substrate's.", "work_of_separation_J_per_m2": "The energy to part the interface into two relaxed slabs, with the film still strained.", "shortest_distance_across_A": "The shortest distance between an atom of the substrate and one of the film.", "interface_dipole_eV": "How far joining raises the film's levels against the substrate's, from where a common vacuum level puts them."}, "search": ["the learned potential PET-MAD, with D3's dispersion, relaxed 32 placings, and has a work of separation of 0.57 J/m² for this one", "HfS₂ ends, before relaxing and in one cell of its face, in S, Hf at 1.4 Å, S at 2.9 Å", "ZrO₂ ends, before relaxing and in one cell of its face, in O, Zr at 0.7 Å, O at 1.5 Å, O at 2.9 Å"], "other_endings": [], "bonding": "shortest distance across 3.28 Å (Zr–S, the film's atom first); contacts within 1.17 times their covalent radii and 0.7 Å of both atoms' shortest: none", "structure": {"cell_A": [[3.63, 0.0, 0.0], [-1.815, 3.144, 0.0], [0.0, 0.0, 56.0]], "symbols": "S Hf S S Hf S S Hf S S Hf S O Zr O O Zr O O Zr O O Zr O O Zr O O Zr O O Zr O", "substrate_atoms": 12, "positions_from_the_learned_potential_A": [[1.81, 1.04, 7.09], [1.81, 3.13, 8.52], [-0.0, 2.09, 9.96], [1.81, 1.05, 12.97], [0.0, 0.0, 14.4], [-0.0, 2.1, 15.84], [1.81, 1.05, 18.85], [0.0, 0.0, 20.29], [-0.0, 2.1, 21.72], [1.83, 1.08, 24.72], [0.01, 0.03, 26.14], [0.02, 2.13, 27.58], [1.84, 1.08, 48.91], [0.02, 2.12, 48.14], [0.02, 0.03, 47.42], [0.02, 2.13, 46.01], [0.01, 0.03, 45.28], [1.84, 1.08, 44.57], [0.02, 0.03, 43.1], [1.83, 1.08, 42.38], [0.02, 2.13, 41.66], [1.84, 1.08, 40.19], [0.02, 2.13, 39.47], [0.02, 0.03, 38.75], [0.02, 2.13, 37.28], [0.02, 0.03, 36.56], [1.83, 1.08, 35.84], [0.02, 0.03, 34.38], [1.83, 1.08, 33.65], [0.02, 2.13, 32.93], [1.83, 1.08, 31.53], [0.02, 2.12, 30.8], [0.02, 0.03, 30.08]], "relaxed_positions_A": [[1.81, 1.04, 7.09], [1.81, 3.13, 8.52], [-0.0, 2.09, 9.96], [1.81, 1.05, 12.97], [0.0, 0.0, 14.4], [0.0, 2.1, 15.84], [1.81, 1.05, 18.85], [0.0, 0.0, 20.29], [0.0, 2.1, 21.72], [1.83, 1.07, 24.7], [0.01, 0.02, 26.14], [0.01, 2.11, 27.57], [1.84, 1.08, 48.96], [0.02, 2.12, 48.18], [0.02, 0.03, 47.46], [0.02, 2.12, 46.06], [0.01, 0.03, 45.33], [1.83, 1.08, 44.61], [0.02, 0.03, 43.14], [1.83, 1.08, 42.42], [0.02, 2.12, 41.7], [1.83, 1.08, 40.23], [0.02, 2.13, 39.51], [0.02, 0.03, 38.79], [0.02, 2.12, 37.33], [0.02, 0.03, 36.61], [1.83, 1.08, 35.89], [0.02, 0.03, 34.41], [1.83, 1.08, 33.7], [0.02, 2.12, 32.97], [1.83, 1.08, 31.57], [0.02, 2.12, 30.85], [0.02, 0.03, 30.1]], "largest_force_eV_per_A": 0.009}, "run_times": ["structure search with the learned potential PET-MAD and D3 (33 atoms): 67 s on 16 vCPUs (AMD EPYC).", "r²SCAN+rVV10 potentials and edges of a bulk crystal in our DFT code, 2 runs (3 atoms): 3 to 5 s each on 16 vCPUs (AMD EPYC).", "HSE06 band edges of a bulk crystal in our DFT code, 2 runs (3 atoms): 7 to 8 s each on 16 vCPUs (AMD EPYC, Intel Xeon).", "r²SCAN+rVV10 relaxation of a slab in our DFT code, 3 runs (12 to 33 atoms): 11 to 101 s each on 16 vCPUs (AMD EPYC).", "r²SCAN+rVV10 single point of a slab in our DFT code, 3 runs (12 to 33 atoms): 7 to 34 s each on 16 vCPUs (AMD EPYC)."]}